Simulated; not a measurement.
{"material": "P6₃/mmc BN(0001) on P-3c1 Mg₄Nb₂O₉(0001)", "family": "junctions of semiconductors and insulators", "design": {"substrate": "Mg4Nb2O9", "film": "BN", "fit": 1}, "method": "One abrupt interface between two stoichiometric slabs in vacuum, at 0 K, with the film strained to the substrate. Indices are on the axes of each space group's standard setting. Each crystal was relaxed beforehand in r²SCAN+rVV10 in VASP. The learned potential PET-MAD ranked its faces and endings, and with D3 chose the arrangement, and but for magnetic metals and some other magnets set the film's thinning and inner displacements and each slab's far face, which DFT holds as they are. r²SCAN+rVV10 in our DFT code (PAW, 480 eV, dipole correction) relaxed up to 6 Å on each side of the interface, and the same atoms of each slab alone, for up to three pairs of endings. The values are those of the pair with the highest work of separation less the cost of its two cuts, which is the potential's less what the bare slabs gain in DFT. Band edges are those of the unstrained bulk crystals in HSE06, plus any spin–orbit shift from r²SCAN in VASP, lined up by the atoms' potentials in each slab's middle, and followed to the interface along any field there.", "check_against_measurements": {"summary": "The valence offsets were compared with published measurements on 103 pairs, whatever face was measured, and the conduction offsets on 40, many of them derived from measured gaps. They were 0.91 and 0.93 eV off (root mean square). Half of the valence offsets were within 0.38 eV, but 19 missed by over 1 eV, and the worst by 3.9 eV. Sorted afterwards, those with a face that is said to be made neutral by a partly filled plane, or with a warning of a field, did no better than predicting no change, and those with a gap of over 6 eV were about 1.2 eV off. The work and the dipole are unchecked. About a fifth of the library was added after this comparison: most of its magnets, ordered alloys and semimetals, every crystal of over 24 atoms, and those with Pr, Nd or a noble gas.", "properties": {"valence offset": {"bar": "missed, with a mean error in a change of 0.92 eV, against a bar of 0.35 and 1.76 for predicting no change", "least_change_taken_as_resolved": "0.95 eV"}, "conduction offset": {"bar": "missed, with a mean error in a change of 0.70 eV, against a bar of 0.35 and 1.42 for predicting no change", "least_change_taken_as_resolved": "0.95 eV"}}}, "warnings": ["Only those faces of Mg₄Nb₂O₉ that have small cells were tried, so it may have one of lower energy.", "Nothing tests how far the two crystals would react in time, or whether this interface could be grown. Other faces, endings or oxygen contents can give very different values."], "substrate": {"formula": "Mg4Nb2O9", "space_group": "P-3c1", "lattice_lengths_A": [5.138, 5.138, 13.939], "face": "(0001)", "cells_in_the_ending": 1, "outer_planes_before_relaxing": "Mg, O₃ at 0.9 Å, Nb at 1.7 Å, Mg at 2.4 Å", "on_the_relaxed_bare_face": "each element's outermost atom lies at a depth of 0.0 Å for Mg, 0.3 Å for O and 1.1 Å for Nb", "hse06_gap_eV": 5.25, "r2scan_rvv10_gap_without_spin_orbit_coupling_eV": 4.14, "spin_orbit_coupling_included": true, "bare_ionisation_energy_eV": 6.45, "bare_electron_affinity_eV": 1.21}, "film": {"formula": "BN", "space_group": "P6_3/mmc", "lattice_lengths_A": [2.502, 2.502, 6.471], "face": "(0001)", "cells_in_the_ending": 1, "outer_planes_before_relaxing": "BN, BN at 3.2 Å", "on_the_relaxed_bare_face": "each element's outermost atom lies at a depth of 0.0 Å for N and 0.0 Å for B", "note": "The lattice lengths are the unstrained crystal's, and the bare levels the strained film's.", "hse06_gap_eV": 5.52, "r2scan_rvv10_gap_without_spin_orbit_coupling_eV": 4.72, "spin_orbit_coupling_included": false, "bare_ionisation_energy_eV": 6.99, "bare_electron_affinity_eV": 1.47}, "fit": "4 cells of BN(0001) on 1 of Mg₄Nb₂O₉(0001), with [2-1-10] along [11-20], in 22.9 Å² and 93 atoms; the film is strained by +2.7% and +2.7% in the plane and +0.4% along its normal", "values": {"valence_offset_eV": -1.04, "conduction_offset_eV": -0.77, "work_of_separation_J_per_m2": 0.51, "shortest_distance_across_A": 2.5, "interface_dipole_eV": -0.5, "alignment": "staggered (type II), with the lower conduction edge in BN and the higher valence edge in Mg₄Nb₂O₉"}, "standard_errors": {}, "definitions": {"valence_offset_eV": "The film's valence edge less the substrate's.", "conduction_offset_eV": "The film's conduction edge less the substrate's.", "work_of_separation_J_per_m2": "The energy to part the interface into two relaxed slabs, with the film still strained.", "shortest_distance_across_A": "The shortest distance between an atom of the substrate and one of the film.", "interface_dipole_eV": "How far joining raises the film's levels against the substrate's, from where a common vacuum level puts them."}, "search": ["the learned potential PET-MAD, with D3's dispersion, relaxed 32 placings, and has a work of separation of 0.52 J/m² for this one", "Mg₄Nb₂O₉ ends, before relaxing and in one cell of its face, in Mg, O₃ at 0.9 Å, Nb at 1.7 Å, Mg at 2.4 Å", "BN ends, before relaxing and in one cell of its face, in BN, BN at 3.2 Å"], "other_endings": [], "bonding": "shortest distance across 2.50 Å (N–Mg, the film's atom first); contacts within 1.17 times their covalent radii and 0.7 Å of both atoms' shortest: none", "structure": {"cell_A": [[5.138, 0.0, 0.0], [-2.569, 4.449, 0.0], [0.0, 0.0, 51.84]], "symbols": "Mg O O O Nb Mg O O O Mg Nb O O O Mg Mg O O O Nb Mg O O O Mg Nb O O O Mg Mg O O O Nb Mg O O O Mg Nb O O O Mg B N B N B N B N B N B N B N B N B N B N B N B N B N B N B N B N B N B N B N B N B N B N B N B N", "substrate_atoms": 45, "positions_from_the_learned_potential_A": [[-0.0, 2.96, 6.58], [4.18, 1.39, 6.92], [1.68, 0.13, 6.92], [1.84, 2.92, 6.93], [2.57, 4.45, 7.74], [2.57, 1.48, 8.31], [-1.81, 3.15, 9.24], [0.74, 1.3, 9.24], [1.06, 4.44, 9.24], [-0.0, 2.97, 10.1], [2.57, 4.45, 10.75], [1.6, 3.03, 11.56], [-0.85, 4.32, 11.56], [-0.75, 1.55, 11.56], [2.57, 1.48, 12.51], [-0.0, 2.97, 12.96], [0.97, 1.42, 13.91], [3.42, 0.13, 13.91], [3.32, 2.9, 13.91], [0.0, 0.0, 14.71], [2.57, 1.48, 15.4], [-0.75, 1.29, 16.22], [1.82, 3.16, 16.22], [1.49, 0.0, 16.22], [-0.0, 2.97, 17.04], [0.0, 0.0, 17.73], [-1.6, 3.03, 18.53], [0.85, 4.32, 18.53], [0.75, 1.55, 18.53], [2.57, 1.48, 19.48], [-0.0, 2.97, 19.93], [4.17, 1.42, 20.88], [1.72, 0.13, 20.88], [1.82, 2.9, 20.88], [-2.57, 4.45, 21.7], [2.57, 1.48, 22.35], [-1.82, 3.15, 23.19], [0.74, 1.31, 23.19], [1.06, 4.44, 23.19], [-0.0, 2.97, 24.15], [5.14, 0.0, 24.69], [1.62, 3.06, 25.52], [-0.9, 4.33, 25.52], [-0.74, 1.51, 25.51], [2.56, 1.49, 25.98], [-0.02, 1.49, 45.26], [3.84, 0.74, 45.26], [3.82, 0.74, 41.89], [-0.03, 1.48, 41.89], [-0.03, 1.49, 38.49], [3.82, 0.74, 38.49], [3.82, 0.74, 35.24], [-0.03, 1.49, 35.24], [-0.01, 1.48, 31.85], [3.84, 0.74, 31.85], [3.85, 0.73, 28.5], [-0.01, 1.48, 28.53], [2.55, 1.49, 45.26], [1.27, 0.74, 45.26], [1.25, 0.74, 41.89], [2.54, 1.48, 41.89], [2.54, 1.49, 38.49], [1.25, 0.74, 38.49], [1.25, 0.74, 35.24], [2.54, 1.49, 35.24], [2.55, 1.48, 31.85], [1.27, 0.74, 31.85], [1.26, 0.73, 28.5], [2.55, 1.48, 28.37], [-1.3, 3.71, 45.26], [2.55, 2.97, 45.26], [2.54, 2.97, 41.89], [-1.32, 3.71, 41.89], [-1.32, 3.71, 38.49], [2.54, 2.97, 38.49], [2.54, 2.97, 35.24], [-1.32, 3.71, 35.24], [-1.3, 3.7, 31.85], [2.55, 2.96, 31.85], [2.55, 2.98, 28.5], [-1.3, 3.7, 28.53], [1.27, 3.71, 45.26], [-0.02, 2.97, 45.26], [-0.03, 2.97, 41.89], [1.25, 3.71, 41.89], [1.25, 3.71, 38.49], [-0.03, 2.97, 38.49], [-0.03, 2.97, 35.24], [1.25, 3.71, 35.24], [1.27, 3.7, 31.85], [-0.01, 2.96, 31.85], [-0.02, 2.96, 28.51], [1.27, 3.71, 28.53]], "relaxed_positions_A": [[-0.0, 2.96, 6.58], [4.18, 1.39, 6.92], [1.68, 0.13, 6.92], [1.84, 2.92, 6.93], [2.57, 4.45, 7.74], [2.57, 1.48, 8.31], [-1.81, 3.15, 9.24], [0.74, 1.3, 9.24], [1.06, 4.44, 9.24], [-0.0, 2.97, 10.1], [2.57, 4.45, 10.75], [1.6, 3.03, 11.56], [-0.85, 4.32, 11.56], [-0.75, 1.55, 11.56], [2.57, 1.48, 12.51], [0.0, 2.97, 12.96], [0.97, 1.42, 13.91], [3.42, 0.13, 13.91], [3.32, 2.9, 13.91], [0.0, 0.0, 14.71], [2.57, 1.48, 15.4], [-0.75, 1.29, 16.22], [1.82, 3.16, 16.22], [1.49, 0.0, 16.22], [0.0, 2.97, 17.04], [0.0, 0.0, 17.73], [-1.6, 3.03, 18.53], [0.85, 4.32, 18.53], [0.75, 1.55, 18.53], [2.57, 1.48, 19.48], [0.0, 2.97, 19.93], [4.17, 1.42, 20.88], [1.72, 0.13, 20.88], [1.82, 2.9, 20.88], [-2.57, 4.45, 21.69], [2.57, 1.48, 22.34], [-1.82, 3.14, 23.2], [0.75, 1.31, 23.2], [1.06, 4.45, 23.2], [-0.0, 2.97, 24.15], [5.14, 0.0, 24.68], [1.62, 3.06, 25.52], [-0.9, 4.33, 25.52], [-0.73, 1.51, 25.52], [2.57, 1.48, 25.92], [-0.0, 1.48, 45.09], [3.85, 0.74, 45.09], [3.83, 0.74, 41.71], [-0.02, 1.48, 41.71], [-0.02, 1.48, 38.31], [3.83, 0.74, 38.31], [3.83, 0.74, 35.06], [-0.02, 1.48, 35.06], [-0.02, 1.48, 31.8], [3.84, 0.74, 31.8], [3.86, 0.73, 28.52], [-0.01, 1.48, 28.56], [2.56, 1.48, 45.09], [1.28, 0.74, 45.09], [1.26, 0.74, 41.71], [2.55, 1.48, 41.71], [2.55, 1.48, 38.31], [1.27, 0.74, 38.31], [1.27, 0.74, 35.06], [2.55, 1.48, 35.06], [2.55, 1.48, 31.81], [1.27, 0.74, 31.8], [1.26, 0.73, 28.52], [2.56, 1.48, 28.42], [-1.29, 3.71, 45.09], [2.56, 2.97, 45.09], [2.55, 2.96, 41.71], [-1.3, 3.7, 41.71], [-1.3, 3.71, 38.31], [2.55, 2.96, 38.31], [2.55, 2.96, 35.06], [-1.3, 3.71, 35.06], [-1.3, 3.71, 31.8], [2.55, 2.96, 31.8], [2.55, 2.98, 28.52], [-1.3, 3.7, 28.56], [1.28, 3.71, 45.09], [-0.01, 2.97, 45.09], [-0.02, 2.96, 41.71], [1.26, 3.7, 41.71], [1.27, 3.71, 38.31], [-0.02, 2.96, 38.31], [-0.02, 2.96, 35.06], [1.27, 3.71, 35.06], [1.27, 3.71, 31.8], [-0.02, 2.96, 31.81], [-0.01, 2.97, 28.53], [1.27, 3.71, 28.56]], "largest_force_eV_per_A": 0.066}, "run_times": ["structure search with the learned potential PET-MAD and D3 (93 atoms): 304 s on 16 vCPUs (AMD EPYC).", "r²SCAN+rVV10 potentials and edges of a bulk crystal in our DFT code, 2 runs (4 to 30 atoms): 3 to 8 s each on 16 vCPUs (AMD EPYC).", "HSE06 band edges of a bulk crystal in our DFT code (30 atoms): 11 s on 60 vCPUs (AMD EPYC).", "HSE06 band edges of a bulk crystal in our DFT code (4 atoms): 4 s on 16 vCPUs (AMD EPYC).", "r²SCAN+rVV10 relaxation of a slab in our DFT code, 3 runs (45 to 93 atoms): 49 to 180 s each on 16 vCPUs (Intel Xeon).", "r²SCAN+rVV10 single point of a slab in our DFT code, 3 runs (45 to 93 atoms): 37 to 66 s each on 16 vCPUs (AMD EPYC, Intel Xeon)."]}